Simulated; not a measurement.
{"material": "amorphous Si₇₅Al₂₅ oxide", "family": "silicate, aluminate and oxynitride glasses", "design": {"Al": 25, "Mg": 0, "Sr": 0, "La": 0, "Y": 0, "Sc": 0, "Ta": 0, "Ti": 0, "nitrogen": 0}, "nominal_atomic_percent": {"Si": 26.09, "Al": 8.7, "O": 65.22}, "method": "One small cell of this glass, which a learned potential quenched from the melt. r²SCAN in the DFT code relaxed the atoms without spin, in a cell whose volume the potential had set, and HSE06 was run on the result. A gap lies between a cell's highest filled and lowest empty levels at Γ, so tail and defect states count. The formation energy is from the elements' crystals and O₂ and N₂ molecules, with no correction. The quench is many orders of magnitude faster than any real melt's, and the glass has no hydrogen or pores, so a deposited film may be denser or lighter. This composition may crystallise or unmix when it is really melted.", "check_against_measurements": "None of these values has been checked against measurements.", "atoms_in_the_cell": {"Al": 8, "O": 54, "Si": 21}, "shows_crystalline_order": false, "formation_energy_ev_per_atom": -2.934, "r2scan_gap_ev": 4.608, "hse06_gap_ev": 5.731, "relaxation": {"converged": true, "steps": 5, "energy_change_ev": -0.102, "largest_force_left_ev_per_angstrom": 0.03}, "structure_from_the_learned_potential": {"cubic_cell_side_angstrom": 10.64, "positions_angstrom": {"Al": [[7.514, 5.989, 6.965], [3.745, 5.264, 3.254], [3.913, 9.065, 4.354], [3.608, 8.868, 10.032], [0.987, 0.953, 3.68], [8.996, 6.708, 4.132], [4.426, 6.992, 8.164], [2.258, 7.52, 1.62]], "O": [[3.709, 6.363, 1.685], [2.982, 2.092, 5.782], [2.911, 8.763, 2.82], [8.574, 1.89, 9.357], [9.869, 7.864, 5.07], [4.689, 4.039, 2.551], [4.089, 8.798, 8.22], [6.025, 2.466, 9.429], [0.816, 6.883, 2.199], [4.491, 0.722, 7.343], [8.232, 7.36, 2.755], [2.212, 8.172, 0.055], [0.644, 4.399, 1.375], [0.217, 2.304, 10.592], [2.074, 5.032, 3.519], [7.069, 0.641, 7.599], [3.178, 9.583, 5.807], [5.754, 6.696, 6.982], [7.8, 8.645, 0.494], [0.677, 1.535, 7.083], [10.48, 0.106, 9.143], [6.99, 3.852, 3.961], [6.402, 0.138, 4.946], [9.989, 5.325, 3.677], [1.527, 3.982, 6.885], [5.879, 1.81, 2.908], [6.803, 0.148, 10.241], [6.277, 6.591, 1.262], [7.096, 10.294, 2.32], [3.169, 5.849, 7.964], [4.661, 7.273, 9.96], [9.155, 0.359, 0.773], [6.857, 3.484, 1.203], [0.134, 10.254, 4.253], [4.559, 10.369, 3.247], [8.68, 10.074, 5.89], [1.928, 4.101, 9.588], [0.339, 9.532, 6.809], [7.39, 4.641, 9.523], [2.265, 10.433, 8.262], [3.827, 3.282, 7.944], [5.522, 2.752, 5.928], [2.183, 0.651, 2.472], [7.5, 4.337, 6.593], [4.975, 4.74, 10.457], [7.433, 6.591, 5.235], [8.572, 6.442, 8.231], [0.786, 2.39, 4.591], [3.923, 10.106, 0.621], [4.733, 5.791, 4.604], [5.346, 8.247, 4.736], [8.029, 2.018, 5.557], [8.747, 6.315, 0.328], [10.071, 4.633, 9.593]], "Si": [[6.114, 0.328, 3.385], [6.117, 3.367, 2.667], [6.309, 3.789, 10.333], [2.588, 4.353, 8.108], [5.77, 6.813, 5.25], [4.908, 6.189, 0.544], [7.558, 0.548, 6.045], [0.572, 3.901, 10.48], [7.797, 7.223, 1.252], [0.674, 5.356, 2.742], [4.262, 2.243, 6.78], [3.526, 10.066, 7.291], [7.721, 10.204, 0.813], [7.01, 3.294, 5.509], [7.087, 1.273, 9.096], [8.743, 5.539, 9.562], [1.432, 2.57, 6.06], [0.728, 0.08, 7.806], [10.087, 9.39, 5.441], [3.321, 10.244, 2.088], [9.802, 1.179, 10.147]]}}, "structure_relaxed_by_dft": {"cubic_cell_side_angstrom": 10.64, "positions_angstrom": {"Al": [[7.499, 5.983, 6.981], [3.72, 5.216, 3.26], [3.94, 9.059, 4.354], [3.637, 8.866, 10.073], [1.039, 0.951, 3.712], [9.001, 6.727, 4.111], [4.409, 6.976, 8.173], [2.248, 7.531, 1.622]], "O": [[3.704, 6.361, 1.698], [2.928, 2.012, 5.797], [2.94, 8.773, 2.823], [8.59, 1.894, 9.36], [9.849, 7.882, 5.073], [4.669, 3.996, 2.546], [4.065, 8.801, 8.251], [6.05, 2.484, 9.436], [0.822, 6.897, 2.235], [4.504, 0.698, 7.33], [8.23, 7.397, 2.741], [2.215, 8.227, 0.078], [0.63, 4.436, 1.36], [0.219, 2.299, 10.621], [2.047, 4.997, 3.522], [7.092, 0.689, 7.58], [3.192, 9.546, 5.815], [5.736, 6.702, 6.976], [7.774, 8.634, 0.45], [0.609, 1.51, 7.044], [10.491, 0.104, 9.158], [6.947, 3.93, 3.975], [6.45, 0.095, 4.944], [9.968, 5.335, 3.662], [1.517, 3.959, 6.876], [5.971, 1.82, 2.946], [6.815, 0.161, 10.216], [6.294, 6.569, 1.249], [7.085, 10.272, 2.292], [3.164, 5.827, 7.97], [4.658, 7.265, 9.971], [9.149, 0.341, 0.76], [6.859, 3.504, 1.215], [0.232, 10.227, 4.281], [4.57, 10.405, 3.274], [8.754, 10.161, 5.888], [1.902, 4.094, 9.576], [0.358, 9.491, 6.835], [7.372, 4.684, 9.541], [2.261, 10.483, 8.234], [3.799, 3.261, 7.908], [5.48, 2.716, 5.883], [2.207, 0.665, 2.467], [7.395, 4.323, 6.632], [4.962, 4.737, 10.475], [7.431, 6.562, 5.239], [8.58, 6.442, 8.226], [0.769, 2.406, 4.572], [4.004, 10.106, 0.646], [4.714, 5.781, 4.603], [5.376, 8.231, 4.7], [8.003, 2.057, 5.51], [8.784, 6.322, 0.336], [10.044, 4.602, 9.58]], "Si": [[6.143, 0.327, 3.385], [6.123, 3.387, 2.673], [6.308, 3.807, 10.348], [2.567, 4.332, 8.102], [5.772, 6.792, 5.234], [4.902, 6.183, 0.566], [7.59, 0.583, 6.027], [0.553, 3.901, 10.483], [7.806, 7.224, 1.242], [0.659, 5.371, 2.746], [4.229, 2.211, 6.756], [3.512, 10.062, 7.296], [7.715, 10.191, 0.789], [6.963, 3.31, 5.496], [7.109, 1.296, 9.088], [8.748, 5.549, 9.564], [1.392, 2.554, 6.055], [0.711, 0.081, 7.802], [10.125, 9.392, 5.457], [3.349, 10.251, 2.094], [9.809, 1.179, 10.153]]}}, "run_times": ["a learned potential's quench at 7 K/ps in LAMMPS, 4 melts to a run, 4 runs (397 to 402 atoms): 4,032 to 4,140 s each on 4 vCPUs (AMD EPYC).", "a learned potential's quench of 6 small cells in LAMMPS (78 atoms): 218 s on 4 vCPUs (AMD EPYC).", "r²SCAN relaxation, 6 runs (78 to 83 atoms): 25 to 63 s each on 16 vCPUs (AMD EPYC, Intel Xeon).", "r²SCAN single point, 6 runs (78 to 83 atoms): 6 to 11 s each on 16 vCPUs (AMD EPYC, Intel Xeon).", "HSE06 single point, 6 runs (78 to 83 atoms): 12 to 31 s each on 16 vCPUs (AMD EPYC, Intel Xeon)."]}